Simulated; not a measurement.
{"series": "Core-level shifts of the host's atoms around a guest on a site of Se next to an interstitial H in zinc-blende ZnSe", "what_changes": "the guest and the charge, and with them at times the shape or the kind of site", "about": "These values are gathered from the members' own records, and the series may have further members that aren't given here. A pair of members is compared in the methods that have both. The methods disagree on it if two put it in opposite orders, each by more than any stated margin, and it's otherwise too close to tell if one is within that margin. Signs are counted likewise. A percentage is null where the mean size is within the margin. Agreement between methods doesn't show that they're right.", "quantities": [{"quantity": "the Zn 2p shift of the defect's own Zn, or else of the one whose bonds it changes most, or if our count of bonds finds none, of the one within 5.5 Å that has the largest initial-state shift, against its own site in the perfect crystal (or, if it's on none, the mean of the sites), in eV", "methods_and_checks": ["Each is a ΔSCF shift in VASP, with a whole core hole, on r²SCAN's structure in a cell of 216 sites, and is positive for a higher binding energy. A small v is a vacancy. This method missed its lab check: r²SCAN's shifts of hosts' atoms were a mean 56% off those measured for the same bonds at surfaces, at interfaces and in films, mostly too large at charged defects and too small at neutral ones, and its shifts of guests were 89% off. That of Si–H in silicon had the wrong sign, and no metal's line was checked."], "members": [{"member": "Cl_Se–H_i(0)", "note": "The Zn is on or near a site of its own, 1.7 Å from the nearest part of the defect, and has 1 H at 1.69 Å, 3 Se at 2.44 to 2.63 Å and 1 Cl at 2.94 Å.", "r²SCAN": -0.07, "HSE06": -0.05, "PBEsol": -0.09}, {"member": "N_Se–H_i(0)", "note": "The Zn is on or near a site of its own, 2.0 Å from the nearest part of the defect, and has 1 N at 1.99 Å and 3 Se at 2.48 to 2.54 Å. Another Zn's initial-state shift in r²SCAN is the other way, +0.68 eV against this one's -0.41.", "r²SCAN": -0.28, "HSE06": -0.28, "PBEsol": -0.26}], "agreement": {"margin": 0.1, "all methods": {"on_each_member's_sign": {"agree": 1, "disagree": 0, "too_close_to_tell": 1}, "on_each_pair's_order": {"agree": 1, "disagree": 0}}, "HSE06 against r²SCAN": {"on_each_member's_sign": {"agree": 1, "disagree": 0, "too_close_to_tell": 1}, "on_each_pair's_order": {"agree": 1, "disagree": 0}, "mean_difference": 0.01, "mean_absolute_difference_as_percent_of_the_mean_size": 5.7, "mean_absolute_difference_in_changes_between_members_as_percent_of_their_mean_size": 9.5}, "PBEsol against r²SCAN": {"on_each_member's_sign": {"agree": 1, "disagree": 0, "too_close_to_tell": 1}, "on_each_pair's_order": {"agree": 1, "disagree": 0}, "mean_difference": 0.0, "mean_absolute_difference_as_percent_of_the_mean_size": 11.4, "mean_absolute_difference_in_changes_between_members_as_percent_of_their_mean_size": 19.0}}}, {"quantity": "the Se 3d shift of any Se that is bonded to H, or else of the defect's own Se, or else of the one whose bonds it changes most, or if our count of bonds finds none, of the one within 5.5 Å that has the largest initial-state shift, against its own site in the perfect crystal (or, if it's on none, the mean of the sites), in eV", "methods_and_checks": ["Each is a ΔSCF shift in VASP, with a whole core hole, on r²SCAN's structure in a cell of 216 sites, and is positive for a higher binding energy. A small v is a vacancy. This method missed its lab check: r²SCAN's shifts of hosts' atoms were a mean 56% off those measured for the same bonds at surfaces, at interfaces and in films, mostly too large at charged defects and too small at neutral ones, and its shifts of guests were 89% off. That of Si–H in silicon had the wrong sign, and no metal's line was checked."], "members": [{"member": "Cl_Se–H_i(0)", "note": "The Se is on or near a site of its own, 4.0 Å from the nearest part of the defect, and has 4 Zn at 2.44 to 2.47 Å. It was chosen for its initial-state shift.", "r²SCAN": 0.11, "HSE06": 0.11, "PBEsol": 0.09}, {"member": "N_Se–H_i(0)", "note": "The Se is on or near a site of its own, 3.5 Å from the nearest part of the defect, and has 4 Zn at 2.37 to 2.49 Å. It was chosen for its initial-state shift.", "r²SCAN": 0.22, "HSE06": 0.23, "PBEsol": 0.2}], "agreement": {"margin": 0.1, "all methods": {"on_each_member's_sign": {"agree": 1, "disagree": 0, "too_close_to_tell": 1}, "on_each_pair's_order": {"agree": 1, "disagree": 0}}, "HSE06 against r²SCAN": {"on_each_member's_sign": {"agree": 2, "disagree": 0}, "on_each_pair's_order": {"agree": 1, "disagree": 0}, "mean_difference": 0.005, "mean_absolute_difference_as_percent_of_the_mean_size": 3.0, "mean_absolute_difference_in_changes_between_members_as_percent_of_their_mean_size": 9.1}, "PBEsol against r²SCAN": {"on_each_member's_sign": {"agree": 1, "disagree": 0, "too_close_to_tell": 1}, "on_each_pair's_order": {"agree": 1, "disagree": 0}, "mean_difference": -0.02, "mean_absolute_difference_as_percent_of_the_mean_size": 12.1, "mean_absolute_difference_in_changes_between_members_as_percent_of_their_mean_size": 0.0}}}]}